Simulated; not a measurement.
{"material": "Fd-3m LiZn(111) on P6₃/m Si₃N₄(10-10)", "family": "metals on semiconductors and insulators", "design": {"substrate": "Si3N4", "film": "LiZn", "fit": 1}, "method": "One abrupt interface between two stoichiometric slabs in vacuum, at 0 K, with the film strained to the substrate. Indices are on the axes of each space group's standard setting. Each crystal was relaxed beforehand in r²SCAN+rVV10 in VASP. The learned potential PET-MAD ranked its faces and endings, and with D3 chose the arrangement, and but for magnetic metals and some other magnets set the film's thinning and inner displacements and each slab's far face, which DFT holds as they are. r²SCAN+rVV10 in our DFT code (PAW, 480 eV, dipole correction) relaxed up to 6 Å on each side of the interface, and the same atoms of each slab alone, for up to three pairs of endings. The values are those of the pair with the highest work of separation less the cost of its two cuts, which is the potential's less what the bare slabs gain in DFT. Band edges are those of the unstrained bulk crystals in HSE06, plus any spin–orbit shift from r²SCAN in VASP, lined up by the atoms' potentials in each slab's middle, and followed to the interface along any field there.", "check_against_measurements": {"summary": "The barriers were compared with published measurements on 249 pairs, whatever face was measured and with a pair's two barriers related by its measured gap, and were 0.45 eV off for electrons and 0.53 for holes (root mean square), with the largest misses on wide gaps. Their differences between two substrates under one metal beat predicting none, though for electrons only narrowly without the gaps of over 5 eV, but those between two metals on one substrate didn't: they were 0.44 eV off against 0.38, though 70% of those measured at 0.2 eV or more had the right sign. The works were compared with those of 62 pairs, mostly from liquid drops on ceramics or glass and then raised by 28% (the median by which the solid metals' calculated surface energies exceed their liquids' measured surface tensions), and were 0.76 J/m² too high on average, most of all on nitrides, SiC and diamond, and their differences were worse than predicting none (1.04 against 0.54 J/m²). The dipole is unchecked. Where two metals' barriers were calculated to differ by 0.65 eV or more, the measured difference was typically a third of that, so a ranking of metals is the calculation's, and may not hold in real contacts. The 25 electron barriers that were calculated at 0.6 eV or less, with 1.5 eV or more for holes, were 0.5 eV too low on average. About a fifth of the library was added after this comparison: most of its magnets, ordered alloys and semimetals, every crystal of over 24 atoms, and those with Pr, Nd or a noble gas. Eleven electron barriers with those metals, seven of them Cr's, were then 0.77 eV off, or 0.43 without Cr on BN, which was 2.2 eV too low. Three more were stopped unfinished.", "properties": {"electron barrier": {"bar": "missed, with an error in a change of substrate of 0.63 eV, against a bar of 0.40 and 1.31 for predicting no change", "least_change_taken_as_resolved": "0.65 eV"}, "hole barrier": {"bar": "missed, with an error in a change of substrate of 0.80 eV, against a bar of 0.40 and 1.71 for predicting no change", "least_change_taken_as_resolved": "0.8 eV"}}, "failed": {"a barrier's change between two metals on one substrate": "an error of 0.44 eV, against a bar of 0.40 and 0.38 for predicting no change", "work of separation": "an error in a change of 1.04 J/m², against a bar of 0.45 and 0.54 for predicting no change"}}, "known_limit": "Against measurements of liquid metals on crystals with a gap, this method's works of separation did worse than predicting no change. They are those of ideal, clean faces, and can be many times the measured ones, above all on diamond, SiC and nitrides.", "warnings": ["Nothing tests how far the two crystals would react in time, or whether this interface could be grown. Other faces, endings or oxygen contents can give very different values."], "caution": "Some of these results are doubtful; see the notes after them.", "substrate": {"formula": "Si3N4", "space_group": "P6_3/m", "lattice_lengths_A": [7.597, 7.597, 2.903], "face": "(10-10)", "cells_in_the_ending": 1, "outer_planes_before_relaxing": "Si, N₃ at 0.6 Å, Si at 1.1 Å, Si at 1.5 Å", "on_the_relaxed_bare_face": "each element's outermost atom lies at a depth of 0.0 Å for N and 0.5 Å for Si", "hse06_gap_eV": 5.79, "r2scan_rvv10_gap_without_spin_orbit_coupling_eV": 4.97, "spin_orbit_coupling_included": false, "bare_ionisation_energy_eV": 8.11, "bare_electron_affinity_eV": 2.32}, "film": {"formula": "LiZn", "space_group": "Fd-3m", "lattice_lengths_A": [6.076, 6.076, 6.076], "face": "(111)", "cells_in_the_ending": 1, "outer_planes_before_relaxing": "Li, Zn at 0.9 Å, Zn at 1.8 Å, Li at 2.6 Å", "on_the_relaxed_bare_face": "each element's outermost atom lies at a depth of 0.0 Å for Li and 1.2 Å for Zn", "note": "The lattice lengths are the unstrained crystal's, and the bare levels the strained film's.", "bare_work_function_eV": 2.94}, "fit": "4 cells of LiZn(111) on 3 of Si₃N₄(10-10), with [1-21] along [1-210], in 66.2 Å² and 190 atoms; the film is strained by +2.1% and +1.3% in the plane and −0.3% along its normal", "values": {"electron_barrier_eV": 3.99, "hole_barrier_eV": 1.8, "work_of_separation_J_per_m2": 2.45, "shortest_distance_across_A": 1.89, "interface_dipole_eV": -3.37}, "standard_errors": {}, "definitions": {"electron_barrier_eV": "The substrate's conduction edge less the Fermi level.", "hole_barrier_eV": "The Fermi level less the substrate's valence edge.", "work_of_separation_J_per_m2": "The energy to part the interface into two relaxed slabs, with the film still strained.", "shortest_distance_across_A": "The shortest distance between an atom of the substrate and one of the film.", "interface_dipole_eV": "How far joining raises the film's levels against the substrate's, from where a common vacuum level puts them."}, "search": ["the learned potential PET-MAD, with D3's dispersion, relaxed 32 placings, and has a work of separation of 2.52 J/m² for this one", "Si₃N₄ ends, before relaxing and in one cell of its face, in Si, N₃ at 0.6 Å, Si at 1.1 Å, Si at 1.5 Å", "LiZn ends, before relaxing and in one cell of its face, in Li, Zn at 0.9 Å, Zn at 1.8 Å, Li at 2.6 Å"], "other_endings": [], "bonding": "shortest distance across 1.89 Å (Li–N, the film's atom first); contacts within 1.17 times their covalent radii and 0.7 Å of both atoms' shortest: Li–N 15.1 per nm² at 1.89–2.12 Å, Zn–Si 4.5 per nm² at 2.45–2.62 Å, Li–Si 7.6 per nm² at 2.49–2.54 Å", "structure": {"cell_A": [[0.0, 7.597, 0.0], [-8.708, 0.0, 0.0], [0.0, 0.0, 46.08]], "symbols": "Si N N N Si Si N N Si Si N N N Si Si N N N Si Si N N Si Si N N N Si Si N N N Si Si N N Si Si N N N Si Si N N N Si Si N N Si Si N N N Si Si N N N Si Si N N Si Si N N N Si Si N N N Si Si N N Si Si N N N Si Si N N N Si Si N N Si Si N N N Si Si N N N Si Si N N Si Si N N N Si Si N N N Si Si N N Si Si N N N Si Li Zn Zn Li Li Zn Zn Li Li Zn Zn Li Li Zn Zn Li Li Zn Zn Li Li Zn Zn Li Li Zn Zn Li Li Zn Zn Li Li Zn Zn Li Li Zn Zn Li Li Zn Zn Li Li Zn Zn Li Li Zn Zn Li Li Zn Zn Li Li Zn Zn Li Li Zn Zn Li", "substrate_atoms": 126, "positions_from_the_learned_potential_A": [[-5.08, 7.37, 7.04], [-3.63, 3.79, 6.86], [-3.63, 6.57, 6.98], [-5.08, 1.39, 7.16], [-3.63, 2.33, 7.56], [-3.63, 5.01, 7.93], [-5.08, 5.27, 8.89], [-3.63, 2.35, 9.32], [-5.08, 2.41, 10.26], [-5.08, 5.4, 10.62], [-3.63, 6.23, 11.07], [-5.08, 1.01, 11.28], [-5.08, 3.8, 11.29], [-3.63, 0.22, 11.77], [-5.08, 3.58, 13.01], [-3.63, 7.6, 13.49], [-3.63, 2.78, 13.51], [-5.08, 5.17, 13.71], [-3.63, 6.0, 14.16], [-3.63, 1.38, 14.53], [-5.08, 1.41, 15.48], [-3.63, 6.19, 15.88], [-5.08, 6.22, 16.83], [-5.08, 1.59, 17.2], [-3.63, 2.43, 17.65], [-5.08, 4.82, 17.85], [-5.08, 0.0, 17.87], [-3.63, 4.01, 18.35], [-5.08, 7.38, 19.59], [-3.63, 3.79, 20.07], [-3.63, 6.57, 20.07], [-5.08, 1.36, 20.29], [-3.62, 2.19, 20.75], [-3.62, 5.18, 21.09], [-5.08, 5.24, 22.03], [-3.62, 2.33, 22.48], [-5.08, 2.44, 23.42], [-5.08, 5.31, 23.75], [-3.63, 6.15, 24.29], [-5.08, 1.02, 24.52], [-5.08, 3.77, 24.47], [-3.62, 0.15, 25.0], [-2.18, 7.37, 7.04], [-0.72, 3.79, 6.86], [-0.73, 6.57, 6.98], [-2.18, 1.39, 7.16], [-0.73, 2.33, 7.56], [-0.73, 5.01, 7.93], [-2.18, 5.27, 8.89], [-0.73, 2.35, 9.32], [-2.18, 2.41, 10.26], [-2.18, 5.4, 10.62], [-0.73, 6.23, 11.07], [-2.18, 1.01, 11.28], [-2.18, 3.8, 11.29], [-0.73, 0.22, 11.77], [-2.18, 3.58, 13.01], [-0.73, 7.6, 13.49], [-0.73, 2.78, 13.51], [-2.18, 5.17, 13.71], [-0.73, 6.0, 14.16], [-0.73, 1.38, 14.53], [-2.18, 1.41, 15.48], [-0.73, 6.19, 15.88], [-2.18, 6.22, 16.83], [-2.18, 1.59, 17.2], [-0.73, 2.43, 17.65], [-2.18, 4.82, 17.85], [-2.18, 0.0, 17.87], [-0.73, 4.01, 18.35], [-2.18, 7.38, 19.59], [-0.72, 3.79, 20.08], [-0.73, 6.57, 20.07], [-2.17, 1.36, 20.3], [-0.72, 2.19, 20.77], [-0.73, 5.18, 21.09], [-2.18, 5.25, 22.03], [-0.72, 2.33, 22.5], [-2.18, 2.43, 23.47], [-2.16, 5.32, 23.75], [-0.72, 6.19, 24.24], [-2.18, 0.99, 24.5], [-2.19, 3.79, 24.46], [-0.72, 0.16, 24.97], [-7.98, 7.37, 7.04], [-6.53, 3.79, 6.86], [-6.53, 6.57, 6.98], [-7.98, 1.39, 7.16], [-6.53, 2.33, 7.56], [-6.53, 5.01, 7.93], [-7.98, 5.27, 8.89], [-6.53, 2.35, 9.32], [-7.98, 2.41, 10.26], [-7.98, 5.4, 10.62], [-6.53, 6.23, 11.07], [-7.98, 1.01, 11.28], [-7.98, 3.8, 11.29], [-6.53, 0.22, 11.77], [-7.98, 3.58, 13.01], [-6.53, 7.6, 13.49], [-6.53, 2.78, 13.51], [-7.98, 5.17, 13.71], [-6.53, 6.0, 14.16], [-6.53, 1.38, 14.53], [-7.98, 1.41, 15.48], [-6.53, 6.19, 15.88], [-7.98, 6.22, 16.83], [-7.98, 1.59, 17.2], [-6.53, 2.43, 17.65], [-7.98, 4.82, 17.85], [-7.98, 0.0, 17.87], [-6.53, 4.01, 18.35], [-7.98, 7.38, 19.59], [-6.53, 3.79, 20.07], [-6.53, 6.57, 20.07], [-7.98, 1.36, 20.3], [-6.53, 2.19, 20.75], [-6.53, 5.18, 21.09], [-7.98, 5.25, 22.03], [-6.53, 2.33, 22.48], [-7.97, 2.43, 23.47], [-8.0, 5.32, 23.75], [-6.53, 6.15, 24.29], [-7.97, 0.99, 24.5], [-7.97, 3.79, 24.46], [-6.53, 0.15, 25.0], [-7.24, 5.36, 39.22], [-0.71, 4.09, 38.04], [-7.24, 2.82, 37.59], [-7.24, 5.35, 36.58], [-0.71, 4.08, 35.56], [-7.24, 2.81, 34.86], [-7.24, 5.34, 33.96], [-0.71, 4.07, 33.09], [-7.24, 2.8, 32.21], [-7.24, 5.34, 31.34], [-0.71, 4.07, 30.62], [-7.25, 2.86, 29.82], [-7.23, 5.42, 28.59], [-0.72, 4.17, 28.16], [-7.37, 2.85, 27.44], [-0.72, 3.76, 25.64], [-2.89, 5.36, 39.22], [-5.06, 4.09, 38.04], [-2.89, 2.82, 37.59], [-2.88, 5.35, 36.58], [-5.06, 4.08, 35.56], [-2.88, 2.81, 34.86], [-2.88, 5.34, 33.96], [-5.06, 4.07, 33.09], [-2.88, 2.8, 32.21], [-2.88, 5.34, 31.34], [-5.06, 4.07, 30.55], [-2.86, 2.85, 29.82], [-2.91, 5.42, 28.59], [-5.07, 4.11, 28.02], [-2.78, 2.85, 27.44], [-5.07, 2.4, 25.96], [-0.71, 1.56, 39.22], [-2.89, 0.29, 38.04], [-0.71, 6.62, 37.59], [-0.71, 1.55, 36.58], [-2.88, 0.28, 35.56], [-0.71, 6.6, 34.86], [-0.71, 1.54, 33.96], [-2.88, 0.27, 33.09], [-0.71, 6.6, 32.21], [-0.71, 1.54, 31.34], [-2.89, 0.27, 30.38], [-0.71, 6.57, 29.65], [-0.72, 1.5, 28.55], [-2.95, 0.29, 27.58], [-0.72, 6.56, 27.13], [-3.6, 4.47, 25.59], [-5.06, 1.56, 39.22], [-7.24, 0.29, 38.04], [-5.06, 6.62, 37.59], [-5.06, 1.55, 36.58], [-7.24, 0.28, 35.56], [-5.06, 6.6, 34.86], [-5.06, 1.54, 33.96], [-7.24, 0.27, 33.09], [-5.06, 6.6, 32.21], [-5.06, 1.54, 31.34], [-7.25, 0.28, 30.38], [-5.07, 6.57, 29.7], [-5.07, 1.57, 28.7], [-7.2, 0.29, 27.57], [-5.08, 6.62, 27.14], [-6.56, 4.46, 25.59]], "relaxed_positions_A": [[-5.08, 7.37, 7.04], [-3.63, 3.79, 6.86], [-3.63, 6.57, 6.98], [-5.08, 1.39, 7.16], [-3.63, 2.33, 7.56], [-3.63, 5.01, 7.93], [-5.08, 5.27, 8.89], [-3.63, 2.35, 9.32], [-5.08, 2.41, 10.26], [-5.08, 5.4, 10.62], [-3.63, 6.23, 11.07], [-5.08, 1.01, 11.28], [-5.08, 3.8, 11.29], [-3.63, 0.22, 11.77], [-5.08, 3.58, 13.01], [-3.63, 7.6, 13.49], [-3.63, 2.78, 13.51], [-5.08, 5.17, 13.71], [-3.63, 6.0, 14.16], [-3.63, 1.38, 14.53], [-5.08, 1.41, 15.48], [-3.63, 6.19, 15.88], [-5.08, 6.22, 16.83], [-5.08, 1.59, 17.2], [-3.63, 2.43, 17.65], [-5.08, 4.82, 17.85], [-5.08, 0.0, 17.87], [-3.63, 4.01, 18.35], [-5.08, 7.38, 19.59], [-3.63, 3.79, 20.07], [-3.63, 6.57, 20.07], [-5.08, 1.37, 20.29], [-3.63, 2.19, 20.76], [-3.63, 5.18, 21.09], [-5.08, 5.23, 22.04], [-3.63, 2.33, 22.49], [-5.08, 2.42, 23.43], [-5.08, 5.31, 23.75], [-3.63, 6.15, 24.3], [-5.08, 1.01, 24.53], [-5.08, 3.77, 24.48], [-3.62, 0.14, 25.04], [-2.18, 7.37, 7.04], [-0.72, 3.79, 6.86], [-0.73, 6.57, 6.98], [-2.18, 1.39, 7.16], [-0.73, 2.33, 7.56], [-0.73, 5.01, 7.93], [-2.18, 5.27, 8.89], [-0.73, 2.35, 9.32], [-2.18, 2.41, 10.26], [-2.18, 5.4, 10.62], [-0.73, 6.23, 11.07], [-2.18, 1.01, 11.28], [-2.18, 3.8, 11.29], [-0.73, 0.22, 11.77], [-2.18, 3.58, 13.01], [-0.73, 7.6, 13.49], [-0.73, 2.78, 13.51], [-2.18, 5.17, 13.71], [-0.73, 6.0, 14.16], [-0.73, 1.38, 14.53], [-2.18, 1.41, 15.48], [-0.73, 6.19, 15.88], [-2.18, 6.22, 16.83], [-2.18, 1.59, 17.2], [-0.73, 2.43, 17.65], [-2.18, 4.82, 17.85], [-2.18, 0.0, 17.87], [-0.73, 4.01, 18.35], [-2.18, 7.38, 19.59], [-0.73, 3.79, 20.08], [-0.73, 6.57, 20.07], [-2.17, 1.36, 20.3], [-0.73, 2.19, 20.78], [-0.73, 5.18, 21.09], [-2.18, 5.24, 22.03], [-0.72, 2.33, 22.5], [-2.18, 2.41, 23.48], [-2.17, 5.31, 23.76], [-0.72, 6.16, 24.24], [-2.18, 0.97, 24.5], [-2.2, 3.78, 24.47], [-0.72, 0.14, 25.0], [-7.98, 7.37, 7.04], [-6.53, 3.79, 6.86], [-6.53, 6.57, 6.98], [-7.98, 1.39, 7.16], [-6.53, 2.33, 7.56], [-6.53, 5.01, 7.93], [-7.98, 5.27, 8.89], [-6.53, 2.35, 9.32], [-7.98, 2.41, 10.26], [-7.98, 5.4, 10.62], [-6.53, 6.23, 11.07], [-7.98, 1.01, 11.28], [-7.98, 3.8, 11.29], [-6.53, 0.22, 11.77], [-7.98, 3.58, 13.01], [-6.53, 7.6, 13.49], [-6.53, 2.78, 13.51], [-7.98, 5.17, 13.71], [-6.53, 6.0, 14.16], [-6.53, 1.38, 14.53], [-7.98, 1.41, 15.48], [-6.53, 6.19, 15.88], [-7.98, 6.22, 16.83], [-7.98, 1.59, 17.2], [-6.53, 2.43, 17.65], [-7.98, 4.82, 17.85], [-7.98, 0.0, 17.87], [-6.53, 4.01, 18.35], [-7.98, 7.38, 19.59], [-6.53, 3.79, 20.07], [-6.53, 6.57, 20.07], [-7.98, 1.36, 20.3], [-6.53, 2.19, 20.76], [-6.53, 5.18, 21.09], [-7.98, 5.24, 22.03], [-6.53, 2.33, 22.49], [-7.98, 2.41, 23.48], [-7.99, 5.31, 23.76], [-6.53, 6.15, 24.3], [-7.98, 0.97, 24.5], [-7.96, 3.78, 24.47], [-6.54, 0.14, 25.04], [-7.25, 5.43, 39.28], [-0.72, 4.16, 38.09], [-7.25, 2.89, 37.64], [-7.25, 5.42, 36.63], [-0.72, 4.15, 35.61], [-7.25, 2.88, 34.92], [-7.25, 5.41, 34.01], [-0.72, 4.14, 33.14], [-7.25, 2.88, 32.27], [-7.25, 5.41, 31.39], [-0.72, 4.12, 30.68], [-7.27, 2.91, 29.82], [-7.24, 5.48, 28.59], [-0.72, 4.22, 28.19], [-7.38, 2.86, 27.41], [-0.72, 3.85, 25.64], [-2.89, 5.43, 39.28], [-5.07, 4.16, 38.09], [-2.89, 2.89, 37.64], [-2.89, 5.42, 36.63], [-5.07, 4.15, 35.61], [-2.89, 2.88, 34.92], [-2.89, 5.41, 34.01], [-5.07, 4.14, 33.14], [-2.89, 2.88, 32.27], [-2.89, 5.41, 31.39], [-5.07, 4.09, 30.59], [-2.87, 2.91, 29.82], [-2.9, 5.48, 28.59], [-5.07, 4.16, 28.03], [-2.76, 2.87, 27.41], [-5.08, 2.41, 25.97], [-0.72, 1.63, 39.28], [-2.9, 0.37, 38.09], [-0.72, 6.69, 37.64], [-0.72, 1.62, 36.63], [-2.89, 0.35, 35.61], [-0.72, 6.68, 34.92], [-0.72, 1.61, 34.01], [-2.89, 0.35, 33.14], [-0.72, 6.68, 32.27], [-0.72, 1.61, 31.39], [-2.91, 0.29, 30.44], [-0.72, 6.58, 29.72], [-0.72, 1.52, 28.55], [-2.95, 0.34, 27.57], [-0.72, 6.63, 27.18], [-3.62, 4.48, 25.6], [-5.07, 1.63, 39.28], [-7.25, 0.37, 38.09], [-5.07, 6.69, 37.64], [-5.07, 1.62, 36.63], [-7.25, 0.35, 35.61], [-5.07, 6.68, 34.92], [-5.07, 1.61, 34.01], [-7.25, 0.35, 33.14], [-5.07, 6.68, 32.27], [-5.07, 1.61, 31.39], [-7.23, 0.29, 30.44], [-5.07, 6.56, 29.74], [-5.07, 1.59, 28.74], [-7.19, 0.34, 27.57], [-5.07, 6.64, 27.21], [-6.54, 4.48, 25.6]], "largest_force_eV_per_A": 0.035}, "notes_on_the_results": {"warnings": ["The slab of Si₃N₄ carries a field, by which its levels are put 0.33 eV higher at the interface than in its middle. The values are less sure for that.", "Alone, the slab of Si₃N₄ has states deep in its gap, as a face that isn't fully reconstructed does. Its bare levels, the dipole and the work may therefore be far from a real surface's, and so may the line-up where the crystals hardly bond.", "The joined cell has rearranged, moving an atom of Li in LiZn by 2.3 Å, and another search could end elsewhere."]}, "run_times": ["structure search with the learned potential PET-MAD and D3 (190 atoms): 358 s on 16 vCPUs (Intel Xeon).", "r²SCAN+rVV10 potentials and edges of a bulk crystal in our DFT code (14 atoms): 7 s on 16 vCPUs (AMD EPYC).", "HSE06 band edges of a bulk crystal in our DFT code (14 atoms): 12 s on 16 vCPUs (AMD EPYC).", "r²SCAN+rVV10 relaxation of a slab in our DFT code, 3 runs (64 to 190 atoms): 40 to 372 s each on 16 vCPUs (Intel Xeon).", "r²SCAN+rVV10 single point of a slab in our DFT code, 3 runs (64 to 190 atoms): 40 to 498 s each on 16 vCPUs (Intel Xeon)."]}